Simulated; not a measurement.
{"formula": "BaGa4O7", "space_group": "P6_3/m", "property": "orbital make-up of the electronic states", "method": {"name": "r²SCAN, with Löwdin's projections of the states", "program": "our DFT code", "known_error": "In our tests on 61 crystals, our DFT code and VASP agreed within 0.05 eV on a centre and 1 point on a share nine times in ten, but another choice of orbitals often changes a share by 10 to 60% of itself, and typically moves a centre by 0.1 eV, or by 0.3 for an early metal's d and 0.7 for a metal's p."}, "notes": ["Our DFT code projects the states on free atoms' orbitals, made orthogonal by Löwdin's method, and our own script averages over energy, so counts and shares are approximate.", "A shell's centre is the mean energy of the middle 80% of its filled states, over all its element's atoms, and its marks are the means around their 10% and 90% points. Its count includes its share of the bonds, so a formally empty shell has one too.", "What a shell has below the lowest energy that is counted, as in the 2s bands of N, O and F, is left out, so its count can be short.", "Energies are from the valence-band top, and states are counted down to −12 eV, or −17 for Ba 5p and Ga 4s. A shell may have gaps between its marks, so its centre is a mean and needn't be a level. Weight in a distant band can pull a mark far out, and the centre too.", "The shares of the highest filled and the lowest empty state are means over any states that are degenerate with them. Those within 0.3 eV can differ, since a flatter band nearby can outweigh that state.", "The empty d shell of Ba is projected on for the shares, and not for the counts.", "The d shell of Ba is wide enough to take in part of the neighbours' states, so its weight in the filled states can be too high.", "These states are calculated without spin–orbit coupling, which would split Ba 5p.", "The remaining notes are on the crystal's structure and ground state.", "The gap in r²SCAN is typically 20 to 30% too narrow, by our tests."], "caution": "Some of these results are doubtful; see the notes after them.", "values": {"filled_shells": {"Ba 5p": {"electrons_per_atom": 5.9, "centre_eV": -10.25, "lower_mark_eV": -10.4, "upper_mark_eV": -9.4}, "Ga 4s": {"electrons_per_atom": 0.5, "centre_eV": -5.22, "lower_mark_eV": -6.8, "upper_mark_eV": -3.0}, "Ga 4p": {"electrons_per_atom": 0.8, "centre_eV": -3.05, "lower_mark_eV": -5.7, "upper_mark_eV": -1.3}, "O 2p": {"electrons_per_atom": 5.0, "centre_eV": -1.81, "lower_mark_eV": -4.9, "upper_mark_eV": -0.3}}, "shares_within_0.3_eV_of_the_valence_band_top_percent": {"O 2p": 95, "Ba 5d": 1, "the rest": 3}, "shares_within_0.3_eV_of_the_conduction_band_bottom_percent": {"Ga 4s": 30, "O 2p": 8, "Ga 4p": 1, "Ba 5d": 1, "the rest": 59}, "shares_of_the_highest_filled_state_percent": {"O 2p": 97, "the rest": 3}, "shares_of_the_lowest_empty_state_percent": {"Ga 4s": 31, "O 2p": 5, "Ba 5d": 1, "the rest": 64}}, "structure": {"cell": {"a": 5.08, "c": 13.708}, "sites": [["Ba", "2c", "1/3", "2/3", 0.25], ["Ga", "4e", 0, 0, 0.115], ["Ga", "4f", "1/3", "2/3", 0.5067], ["O", "2a", 0, 0, 0.25], ["O", "12i", 0.0076, 0.3557, 0.081]], "relaxed_in": "r²SCAN", "starting_structure": "a guess, made by putting other elements into another crystal's structure, and relaxing or resizing it with learned potentials"}, "ground_state": {"method": "r²SCAN", "program": "our DFT code", "energy_above_hull_meV_per_atom": 0, "magnetic_order": "none"}, "notes_on_the_results": {"notes": ["The highest energy at which Ba 5p holds most of the states is −10.07 eV, and the next band begins 3.40 eV above that.", "The rest of the states lies in shells that aren't named, such as most elements' outer s, or in no orbital, as between the atoms. At the conduction-band bottom it is so large that the named shells are a poor description. Most metals' empty p shells aren't projected on, so their neighbours' counts and shares take in part of that weight.", "The remaining notes are on the crystal's structure and ground state.", "Learned potentials relaxed some other structures of this formula and put them higher, and DFT didn't calculate them, so one may still be lower."]}, "run_times": {"this_property": ["Our DFT code, r²SCAN single point with density of states, 2 runs (24 atoms, 108 k-points, 676-point k-mesh for the density of states): 26 to 50 s each on 16 vCPUs.", "Of these, the runs added for the analysis of the shells used 13 vCPU-minutes.", "Of these, the runs added for the analysis of the band edges used 6.9 vCPU-minutes."]}}